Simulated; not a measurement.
{"formula": "ZnAu2O4", "space_group": "I4_1/amd", "property": "lattice thermal conductivity", "of": {"temperature_K": 300}, "method": {"name": "the phonons' Boltzmann equation with three-phonon, four-phonon and isotope scattering, and wave-like tunnelling between branches, on forces from r²SCAN", "program": "The DFT code, phono3py 4.13 and FourPhonon 1.3, with our own scripts for the force constants", "known_error": "In our test of r²SCAN near 300 K on 44 crystals that are bonded in three dimensions, it lay typically 13% above single crystals' measured values and 50% above polycrystals', and one in ten was off by a factor of 2."}, "notes": ["The crystal is taken as perfectly ordered, and any mixing of its elements on one kind of site, as in a solid solution, would usually lower the conductivity, and greatly if their masses differ widely.", "The conductivity is a mean over directions, for the perfect lattice as it is at 0 K, whether or not that survives to this temperature.", "The force constants were fitted to the forces in 72 randomly displaced supercells, with Born charges found by perturbation theory with r²SCAN.", "The strongest bonds set the cubic forces' share, which says little of a loosely held atom.", "The carriers' medians are weighted by the heat that each mode carries, and that of the free path needn't be the product of the other two. These medians follow whichever modes still carry the heat, so more scattering can raise them.", "The carriers' speed along a direction is only its part that way, and the figures that name no direction are of the mean.", "Branches are counted from the lowest at each wavevector.", "The phonons' mesh has 810 wavevectors, and a listed mode's share of the heat is that of all its equivalent wavevectors together. The modes nearest Γ also stand for the longer waves that the mesh misses, so their shares, and those of the lowest frequencies, depend on the mesh.", "Tunnelling between branches is in the conductivity, and is left out of the shares of the heat and of the medians.", "Wavevectors q are in the reciprocal axes of the conventional cell.", "The values leave out spin–orbit coupling.", "The remaining notes are on the crystal's structure and ground state.", "The gap of an oxide of Zn, Cd, In or tetravalent Sn in r²SCAN is often half the real one."], "caution": "Some of these results are doubtful; see the notes after them.", "values": {"conductivity_W_per_m_K": 9.4, "conductivity_by_axis_W_per_m_K": {"a": 13, "b": 13, "c": 1.8}, "isotopically_pure_conductivity_W_per_m_K": 9.4, "conductivity_in_100_nm_grains_W_per_m_K": 6.7, "conductivity_by_axis_within_one_100_nm_grain_W_per_m_K": {"a": 9.4, "b": 9.4, "c": 1.2}, "frequency_below_which_heat_is_carried_in_100_nm_grains_cm-1": {"50%": 74, "90%": 205}, "percent_of_heat_by_the_lowest_three_branches_in_100_nm_grains": 38, "lattice_thermal_diffusivity_mm2_per_s": 4.1, "isochoric_heat_capacity_MJ_per_m3_K": 2.27, "heat_carriers": {"median_free_path_nm": 31, "median_speed_km_per_s": 2.4, "median_lifetime_ps": 14, "percent_of_heat_capacity_that_carries_half_the_heat": 3.1}, "heat_carriers_along_the_best_direction": {"median_speed_km_per_s": 2.0, "median_lifetime_ps": 13, "percent_of_heat_capacity_that_carries_half_the_heat": 1.7}, "heat_carriers_along_the_worst_direction": {"median_speed_km_per_s": 1.1, "median_lifetime_ps": 25, "percent_of_heat_capacity_that_carries_half_the_heat": 0.5}, "frequency_below_which_heat_is_carried_cm-1": {"50%": 59, "90%": 157}, "percent_of_heat_by_frequency_cm-1": {"0 to 25": 11, "25 to 50": 34, "50 to 75": 16, "75 to 100": 14, "100 to 125": 9, "125 to 150": 6, "150 to 175": 2, "175 to 200": 1, "200 to 225": 1, "225 to 250": 2, "over 250": 4}, "percent_of_heat_by_branch": {"1": 9, "2": 28, "3": 13, "4": 5, "5": 11, "6": 7, "7 to 42": 28}, "modes_that_carry_the_most_heat": [{"branch": 2, "at": "q = (1/9, 0, 0)", "equivalent_wavevectors": 4, "frequency_cm-1": 13, "speed_km_per_s": 2.0, "lifetime_ps": 380, "percent_of_heat": 3.6}, {"branch": 3, "at": "q = (1/9, 0, 1/5)", "equivalent_wavevectors": 8, "frequency_cm-1": 35, "speed_km_per_s": 4.6, "lifetime_ps": 28, "percent_of_heat": 2.1}, {"branch": 3, "at": "q = (1/9, 0, 0)", "equivalent_wavevectors": 4, "frequency_cm-1": 33, "speed_km_per_s": 4.8, "lifetime_ps": 38, "percent_of_heat": 2.0}, {"branch": 2, "at": "q = (2/9, 1/9, 1/5)", "equivalent_wavevectors": 16, "frequency_cm-1": 36, "speed_km_per_s": 2.7, "lifetime_ps": 44, "percent_of_heat": 1.7}, {"branch": 3, "at": "q = (1/9, 1/9, 1/5)", "equivalent_wavevectors": 8, "frequency_cm-1": 44, "speed_km_per_s": 4.2, "lifetime_ps": 22, "percent_of_heat": 1.3}, {"branch": 2, "at": "q = (1/3, 1/9, 4/5)", "equivalent_wavevectors": 16, "frequency_cm-1": 49, "speed_km_per_s": 3.3, "lifetime_ps": 22, "percent_of_heat": 1.2}, {"branch": 2, "at": "q = (1/9, 0, 1/5)", "equivalent_wavevectors": 8, "frequency_cm-1": 15, "speed_km_per_s": 1.8, "lifetime_ps": 100, "percent_of_heat": 1.2}, {"branch": 2, "at": "q = (1/9, 1/9, 1/5)", "equivalent_wavevectors": 8, "frequency_cm-1": 26, "speed_km_per_s": 2.6, "lifetime_ps": 55, "percent_of_heat": 1.2}], "heat_capacity_weighted_anharmonic_linewidth_percent_of_frequency": 1.8, "cubic_forces_at_classical_thermal_displacements_percent_of_harmonic": 15, "four_phonon_percent_of_heat_carrying_phonons_scattering": 13, "tunnelling_percent_of_conductivity": 5}, "structure": {"origin_choice": 2, "cell": {"a": 5.85, "c": 11.588}, "sites": [["Zn", "4a", 0, 0.75, 0.125], ["Au", "8d", 0, 0, 0.5], ["O", "16h", 0, 0.0238, 0.221]], "relaxed_in": "r²SCAN", "starting_structure": "a guess, made by putting other elements into another crystal's structure, and relaxing or resizing it with learned potentials"}, "ground_state": {"method": "r²SCAN", "program": "dft", "energy_above_hull_meV_per_atom": 91, "magnetic_order": "none"}, "notes_on_the_results": {"notes": ["The conductivity would be 16% higher without four-phonon scattering, and 1% lower in the relaxation-time approximation.", "Our own correction for the longest sound waves, which phono3py's mesh samples poorly, gives 6% of the conductivity.", "The grains' walls are taken to scatter every phonon. The conductivity in grains includes 0.46 W/(m K) of tunnelling, which was calculated again with the walls' scattering added to the modes' widths. The values by axis within one grain include tunnelling.", "Tunnelling isn't calculated again for the mean values without four-phonon scattering and with one isotope of each element, but is held at 0.46 W/(m K).", "By the fitted force constants, the lowest optical mode at Γ is 55 cm⁻¹, moving the atoms mostly perpendicular to c, with 82% of its kinetic energy on Au and 10% on O; and the lowest mode of the waves that double the cell, at the zone-boundary point q = (0, 0, 1), is 32 cm⁻¹, moving the atoms mostly perpendicular to c, with 81% of its kinetic energy on Au and 17% on O. Under 40 cm⁻¹ the fit can be off by tens of cm⁻¹, and can hide a weak instability. A mode can be low because its atoms are heavy, so these shares needn't show which atom is held most loosely.", "A separate calculation of its harmonic spectrum, by frozen waves, found no imaginary mode at its own wavevectors.", "The remaining notes are on the crystal's structure and ground state.", "The crystal lies 91 meV per atom above another structure of this formula, one from our own calculations in space group C2/m."]}, "run_times": {"this_property": ["Drawing of randomly displaced supercells: 2 s on 4 vCPUs (AMD EPYC).", "r²SCAN single point, 72 runs: from 6 s (42 atoms, 12 k-points) to 59 s (70 atoms, 12 k-points) on 16 vCPUs, summing to 27 min.", "r²SCAN single point, 4 runs (42 atoms, 9 k-points): 26 to 30 s each on 4 vCPUs (Intel Xeon), summing to 1.9 min.", "r²SCAN DFPT permittivity and Born charges with their ground state (14 atoms, 75 k-points, further k-points of its own for the field's response): 13 s on 16 vCPUs (Intel Xeon).", "phono3py and FourPhonon, phonon Boltzmann transport with three-phonon scattering and randomly sampled four-phonon processes, after a fit of force constants to given forces (14 atoms, 810 three-phonon q-points): 2.8 min on 16 vCPUs (AMD EPYC).", "Together these used 8.2 vCPU-hours."]}}